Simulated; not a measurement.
{"formula": "RbUO2(AsO4)", "space_group": "C2/c", "property": "Bader charges", "method": {"name": "r²SCAN, with Bader's analysis of the density", "program": "our DFT code", "known_error": "In our tests on over 100 crystals, our DFT code's and VASP's mean charges of an element differed by 0.01 e in the median, and by about 0.3 e at most, in perchlorates, where our DFT code's match a calculation with all the electrons."}, "notes": ["Sites are numbered by element in the order of the structure's list, and are given only where an element's atoms differ by 0.05 e or more.", "A Bader charge is not an oxidation state: in a salt it's usually smaller, and in an alloy it also counts how the atoms share the space.", "Our own script averages the atoms' charges, and gives any maximum of the density on a bond between two like atoms of a non-metal or metalloid to those atoms.", "The values leave out spin–orbit coupling.", "The remaining notes are on the crystal's structure and ground state.", "Where empty 5f levels set the gap, that in r²SCAN can be far narrower than a hybrid functional's, and we haven't tested it against measurement.", "With spin–orbit coupling a gap in r²SCAN is usually too narrow, so it needn't be nearer the real one than the gap without."], "values": {"mean_charges_e": {"Rb": 0.9, "U": 3.1, "As": 2.88, "O": -1.15}, "charges_of_unlike_sites_e": {"O1": -0.95, "O2": -1.25, "O3": -1.24}, "mean_basin_volumes_Å3": {"Rb": 25.4, "U": 15.0, "As": 8.0, "O": 18.0}}, "structure": {"cell": {"a": 7.228, "b": 9.391, "c": 10.122, "beta": 98.66}, "sites": [["Rb", "4e", 0, 0.0504, 0.25], ["U", "4c", 0.25, 0.25, 0], ["As", "4e", 0, 0.4707, 0.25], ["O", "8f", 0.0308, 0.1576, 0.9636], ["O", "8f", 0.1386, 0.3682, 0.1695], ["O", "8f", 0.1441, 0.4274, 0.857]], "relaxed_in": "r²SCAN", "starting_structure": "a guess, made by putting other elements into another crystal's structure, and relaxing or resizing it with learned potentials"}, "ground_state": {"method": "r²SCAN", "program": "our DFT code", "energy_above_hull_meV_per_atom": 0, "magnetic_order": "none"}, "notes_on_the_results": {"notes": ["The basins leave out 8% of the cell, where the density is under 0.001 electrons per bohr³."]}, "run_times": {"this_property": ["Our DFT code, r²SCAN single point with Bader charges (18 atoms, 120 k-points): 8 s on 16 vCPUs (AMD EPYC)."]}}